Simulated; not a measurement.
{"formula": "MgGa2As2", "space_group": "P2/m", "property": "orbital make-up of the electronic states", "method": {"name": "r²SCAN, with Löwdin's projections of the states", "program": "our DFT code", "known_error": "In our tests on 61 crystals, our DFT code and VASP agreed within 0.05 eV on a centre and 1 point on a share nine times in ten, but another choice of orbitals often changes a share by 10 to 60% of itself, and typically moves a centre by 0.1 eV, or by 0.3 for an early metal's d and 0.7 for a metal's p."}, "notes": ["Our DFT code projects the states on free atoms' orbitals, made orthogonal by Löwdin's method, and our own script averages over energy, so counts and shares are approximate.", "A shell's centre is the mean energy of the middle 80% of its filled states, over all its element's atoms, and its marks are the means around their 10% and 90% points. Its count includes its share of the bonds, so a formally empty shell has one too.", "Energies are from the Fermi level, and states are counted down to −17 eV. A shell may have gaps between its marks, so its centre is a mean and needn't be a level. Weight in a distant band can pull a mark far out, and the centre too.", "Densities of states are of both spins, and are converged to about 5%, except beside narrow peaks and in dips. Those at the Fermi level are averaged over about 0.1 eV, so beside a steep edge they take in its tail.", "The rest of the states lies in shells that aren't named, such as most elements' outer s, or in no orbital, as between the atoms. Most metals' empty p shells aren't projected on, so their neighbours' counts and shares take in part of that weight."], "values": {"filled_shells": {"Ga 4s": {"electrons_per_atom": 1.1, "centre_eV": -6.73, "lower_mark_eV": -11.9, "upper_mark_eV": -2.6}, "Ga 4p": {"electrons_per_atom": 1.9, "centre_eV": null, "lower_mark_eV": null, "upper_mark_eV": -1.2}, "As 4s": {"electrons_per_atom": 1.6, "centre_eV": -11.04, "lower_mark_eV": -12.6, "upper_mark_eV": -5.6}, "As 4p": {"electrons_per_atom": 4.1, "centre_eV": -3.16, "lower_mark_eV": -6.5, "upper_mark_eV": -1.2}}, "states_at_the_fermi_level_per_eV_per_atom": 0.048, "mean_states_per_eV_per_atom_in_ranges_from_the_fermi_level": {"−1.5 to 0 eV": 0.27, "−0.3 to 0 eV": 0.092, "0 to 0.3 eV": 0.021, "0 to 1.5 eV": 0.16}, "shares_at_the_fermi_level_percent": {"As 4p": 53, "Ga 4p": 25, "Ga 4s": 11, "As 4s": 2, "the rest": 9}, "states_at_the_fermi_level_per_eV_per_atom_of_its_element": {"Ga 4s": 0.013, "Ga 4p": 0.03, "As 4s": 0.002, "As 4p": 0.064}}, "structure": {"cell": {"a": 9.126, "b": 3.876, "c": 11.912, "beta": 95.39}, "sites": [["Mg", "1a", 0, 0, 0], ["Mg", "1g", 0.5, 0, 0.5], ["Mg", "2n", 0.2015, 0.5, 0.2781], ["Ga", "2m", 0.1128, 0, 0.561], ["Ga", "2m", 0.394, 0, 0.0565], ["Ga", "2n", 0.1852, 0.5, 0.8236], ["Ga", "2n", 0.3982, 0.5, 0.7154], ["As", "2m", 0.0253, 0, 0.756], ["As", "2m", 0.4295, 0, 0.2668], ["As", "2n", 0.2199, 0.5, 0.0334], ["As", "2n", 0.2715, 0.5, 0.5163]], "relaxed_in": "r²SCAN", "starting_structure": "a guess, made by putting other elements into another crystal's structure, and relaxing or resizing it with learned potentials"}, "ground_state": {"method": "r²SCAN", "program": "our DFT code", "energy_above_hull_meV_per_atom": 105, "magnetic_order": "none"}, "notes_on_the_results": {"notes": ["Part of Ga 4p lies far down, among the s bands, which pull its lower mark down to −11.6 eV, and can pull its centre too, which comes out at −4.75 eV, so neither is given as a value.", "Within 1.5 eV of the Fermi level the density of states, per eV and atom and averaged over about 0.1 eV, is highest (0.51) at the lower end of that range. Within 1.5 eV of the Fermi level it is lowest (0.017) at +0.15 eV.", "The remaining notes are on the crystal's structure and ground state.", "Another structure of this formula, one built by analogy with a form of CaGa₂As₂, in space group R-3m, lies 24 meV per atom below the crystal."]}, "run_times": {"this_property": ["Our DFT code, r²SCAN single point with density of states (20 atoms, 108 k-points, 816-point k-mesh for the density of states): 95 s on 16 vCPUs (Intel Xeon)."]}}